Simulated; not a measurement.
{"formula": "RbCu2Sc3Te6", "space_group": "C2/m", "property": "band gap", "method": {"name": "HSE06, without phonons or spin–orbit coupling, but for the values that name the coupling", "program": "dft", "known_error": "In our tests on 80 compounds of Cu or Ag, HSE06 missed the measured gap by 0.35 eV on average, and was usually too narrow."}, "notes": ["HSE06's band edges were sought on its k-mesh, at points where the ground state's bands lie at or near their edges, and where its own levels pointed to a narrower gap. So a place that symmetry doesn't fix is usually taken from those bands, and is only rough.", "The change that spin–orbit coupling makes to the gap is from HSE06 made self-consistent with it.", "Coordinates of k are in the reciprocal axes of the conventional cell."], "structure": {"cell": {"a": 17.707, "b": 4.131, "c": 10.283, "beta": 113.95}, "sites": [["Rb", "2a", 0, 0, 0], ["Cu", "4i", 0.2726, 0, 0.0824], ["Sc", "2c", 0, 0, 0.5], ["Sc", "4i", 0.2873, 0, 0.364], ["Te", "4i", 0.1396, 0, 0.422], ["Te", "4i", 0.3019, 0, 0.8553], ["Te", "4i", 0.4259, 0, 0.2837]], "relaxed_in": "r²SCAN+rVV10", "starting_structure": "a guess, made by putting other elements into another crystal's structure, and relaxing or resizing it with learned potentials"}, "values": {"band_gap_eV": 0.64, "gap_type": "indirect", "valence_top_at": "Γ", "conduction_bottom_at": "zone-boundary point k = (0.5, 0.5, 0)", "least_direct_gap_eV": 1.03, "least_direct_gap_at": "near k = (0.49, 0, 0.13)", "band_gap_with_spin_orbit_eV": 0.48, "least_direct_gap_with_spin_orbit_eV": 0.92}, "ground_state": {"method": "r²SCAN+rVV10", "program": "dft", "energy_above_hull_meV_per_atom": 0, "band_gap_eV": 0.19, "band_gap_with_spin_orbit_eV": 0.08, "magnetic_order": "none"}, "run_times": {"this_property": ["HSE06 single point with band energies, 2 runs (12 atoms): 37 s (15 k-points, bands at 2 k-points) and 51 s (60 k-points, bands at 4 k-points) on 16 vCPUs (Intel Xeon).", "HSE06 single point (12 atoms, 60 k-points): 38 s on 16 vCPUs (Intel Xeon).", "HSE06+SOC single point with band energies (12 atoms, 15 k-points, bands at 2 k-points): 2.8 min on 32 vCPUs (Intel Xeon).", "Together these used 2.0 vCPU-hours."]}}